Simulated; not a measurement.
{"formula": "BeCN2", "space_group": "I-42d", "property": "infrared spectrum", "method": {"name": "r²SCAN, from the harmonic vibrations at Γ and the Born charges", "program": "dft", "known_error": "In our tests of r²SCAN on 200 measured infrared and Raman lines of 41 crystals, half of the frequencies were within 1.6% and nine in ten within 7%, soft ones worst, but no intensity was compared with a measurement."}, "notes": ["By symmetry, the optical modes are 5A1 + 5B1, seen in Raman spectra alone; 6B2 + 11E, seen in both Raman and infrared spectra; and 7A2, seen in neither.", "The remaining notes are on the crystal's structure and ground state.", "The gap in r²SCAN is typically 20 to 30% too narrow, by our tests."], "caution": "The crystal's structure or ground state is in some doubt; see the notes after the results.", "values": {"infrared_active_lines": 17, "strongest_line_cm-1": 2141, "its_intensity_km_per_mol": 2265, "total_intensity_km_per_mol": 4877, "highest_polar_longitudinal_frequency_cm-1": 2295, "lines": [{"frequency_cm-1": 143, "symmetry": "B2 (∥ c)", "relative_intensity": 0, "raman_active": true, "kinetic_energy": "N 61%, C 28%", "motion": "shifts CN₂ groups"}, {"frequency_cm-1": 508, "symmetry": "B2 (∥ c)", "relative_intensity": 4, "raman_active": true, "kinetic_energy": "Be 62%, N 24%", "motion": "stretches Be–N"}, {"frequency_cm-1": 526, "symmetry": "E (⊥ c)", "relative_intensity": 24, "raman_active": true, "kinetic_energy": "Be 64%, C 29%", "motion": "stretches Be–N"}, {"frequency_cm-1": 626, "symmetry": "B2 (∥ c)", "relative_intensity": 18, "raman_active": true, "kinetic_energy": "C 44%, Be 30%, N 26%", "motion": "turns CN₂ groups"}, {"frequency_cm-1": 651, "symmetry": "E (⊥ c)", "relative_intensity": 17, "raman_active": true, "kinetic_energy": "Be 63%, N 18%, C 18%", "motion": "stretches Be–N"}, {"frequency_cm-1": 741, "symmetry": "E (⊥ c)", "relative_intensity": 10, "raman_active": true, "kinetic_energy": "C 43%, N 39%, Be 18%", "motion": "bends CN₂ groups"}, {"frequency_cm-1": 752, "symmetry": "B2 (∥ c)", "relative_intensity": 31, "raman_active": true, "kinetic_energy": "Be 54%, N 30%, C 16%", "motion": "stretches Be–N"}, {"frequency_cm-1": 2141, "symmetry": "B2 (∥ c)", "relative_intensity": 100, "raman_active": true, "kinetic_energy": "C 73%, N 27%", "motion": "stretches C–N antisymmetrically"}, {"frequency_cm-1": 2164, "symmetry": "E (⊥ c)", "relative_intensity": 10, "raman_active": true, "kinetic_energy": "C 71%, N 28%", "motion": "stretches C–N antisymmetrically"}], "all_absorbing_lines_cm-1": [143, 193, 279, 309, 383, 457, 508, 526, 620, 626, 651, 724, 741, 752, 1376, 2141, 2164], "their_relative_intensities": [0, 0, 0, 0, 1, 0, 4, 24, 1, 18, 17, 0, 10, 31, 0, 100, 10]}, "structure": {"cell": {"a": 7.723, "c": 5.052}, "sites": [["Be", "8d", 0.0525, 0.25, 0.125], ["C", "8d", 0.5624, 0.25, 0.125], ["N", "16e", 0.0708, 0.6977, 0.3977]], "relaxed_in": "r²SCAN", "starting_structure": "a guess, made by putting other elements into another crystal's structure, and relaxing or resizing it with learned potentials"}, "ground_state": {"method": "r²SCAN", "program": "dft", "energy_above_hull_meV_per_atom": 61, "magnetic_order": "none"}, "notes_on_the_results": {"notes": ["The Born charges, as means over directions and each element's atoms, are 2.14 for Be, 1.51 for C and −1.83 for N.", "The lines are at their harmonic, transverse frequencies. Stability away from Γ wasn't calculated. Only some are described one by one, mostly the strongest. Intensities are areas, averaged over directions and for a mole of the formula as it's written. A relative one has the largest as 100. Brackets give the direction of the field that is absorbed. Only the main shares of the kinetic energy are given.", "The remaining notes are on the crystal's structure and ground state.", "The crystal lies 61 meV per atom above another structure of this formula, one from our own calculations in space group Cmc2_1."]}, "run_times": {"this_property": ["r²SCAN DFPT Γ-point phonons, permittivity and Born charges with their ground state (16 atoms, 81 k-points): 1.9 min on 16 vCPUs (Intel Xeon)."]}}